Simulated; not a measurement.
{"formula": "AuCr4S8", "space_group": "F-43m", "property": "magnetic ground state among collinear orders", "method": {"name": "r²SCAN", "program": "dft", "known_error": "On metals of V to Ni other than oxides and halides in our tests, it told rightly whether a magnet has a net moment or is an antiferromagnet in 82 of 96, made strong magnets' net moments 14% too large on average, and gave moments to 13 of 22 that have no magnetic order. Its competing phases and elements may have used any of our builds. Put on one zero, their energies agreed within 0.13 meV per atom in nine of ten, but about one magnetic run in fifty ended in another state."}, "notes": ["The moments are spins alone, and a site's is that within a sphere whose radius is about 0.4 of its atom's shortest bond.", "A label such as S1 counts that element's sites, in the structure's order.", "The values with spin–orbit coupling rest on a further run, with no atom moved and the spins started along c. All the others leave it out.", "The polarisation is averaged over about 0.1 eV.", "Moments that are too large can reverse the polarisation's sign, as they do in iron.", "In our tests r²SCAN made most magnetic metals' net moments too large, a few by over half. A weak moment can be several times too large, and even a large one may not be real.", "Without a U, r²SCAN can turn an insulating sulfide or selenide with moments into a metal, as r²SCAN did GaV₄S₈ in our tests, though most such metals had no gap in HSE06 either."], "caution": "Some of these results are doubtful; see the notes after them.", "values": {"magnetic_order": "ferromagnetic", "kind_of_order_is_decided_in_this_method": true, "net_moment_μB_per_formula_unit": 9.6, "magnetisation_T": 0.46, "site_moments_μB": {"Au": -0.19, "Cr": 2.57, "S1": -0.19, "S2": -0.16}, "spin_polarisation_at_fermi_level_percent": 52, "with_spin_orbit": {"sizes_of_spin_moments_μB": {"Au": 0.19, "Cr": 2.57, "S": 0.17}, "net_spin_moment_μB_per_formula_unit": 9.61}, "without_it_on_the_same_k_points": {"sizes_of_spin_moments_μB": {"Au": 0.19, "Cr": 2.57, "S": 0.18}, "net_spin_moment_μB_per_formula_unit": 9.59}, "list_of_orders": [{"order": "parallel spins", "energy_meV_per_magnetic_atom": 0}, {"order": "spins opposed in half of the Cr–Cr pairs at 3.31 Å, none at 3.69 Å and half at 6.07 Å", "energy_meV_per_magnetic_atom": 54}, {"order": "spins opposed in 2/3 of the Cr–Cr pairs at 3.31 Å, none at 3.69 Å and 2/3 at 6.07 Å", "energy_meV_per_magnetic_atom": 68}, {"order": "spins opposed in none of the Cr–Cr pairs at 3.31 Å, 2/3 at 3.69 Å and 2/3 at 6.07 Å", "energy_meV_per_magnetic_atom": 80}]}, "structure": {"cell": {"a": 9.9}, "sites": [["Au", "4a", 0, 0, 0], ["Cr", "16e", 0.3817, 0.3817, 0.3817], ["S", "16e", 0.1388, 0.1388, 0.1388], ["S", "16e", 0.6188, 0.6188, 0.6188]], "relaxed_in": "r²SCAN", "starting_structure": "a guess, made by putting other elements into a known structure and scaling its cell"}, "ground_state": {"method": "r²SCAN", "program": "dft", "energy_above_hull_meV_per_atom": 90}, "notes_on_the_results": {"notes": ["By their coarse meshes of k-points, the list's energies can be several meV off.", "This is the lowest state found from seven collinear starts. The list's distances and energies, per Cr, are from rougher runs with fewer k-points, on the structure relaxed from parallel spins. With the two compared states relaxed and with the full k-points, the best other state lies 47 meV per Cr higher. The list leaves out further states, from +113 up."]}}